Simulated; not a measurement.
{"material": "Fdd2 Y₃Ge₅(011) on P-4m2 AlGaAs₂(001) [zincblende (100)]", "family": "metals on semiconductors and insulators", "design": {"substrate": "AlGaAs2", "film": "Y3Ge5", "fit": 1}, "method": "One abrupt interface between two stoichiometric slabs in vacuum, at 0 K, with the film strained to the substrate. Indices are on the axes of each space group's standard setting. Each crystal was relaxed beforehand in r²SCAN+rVV10 in VASP. The learned potential PET-MAD ranked its faces and endings, and with D3 chose the arrangement, and but for magnetic metals and some other magnets set the film's thinning and inner displacements and each slab's far face, which DFT holds as they are. r²SCAN+rVV10 in our DFT code (PAW, 480 eV, dipole correction) relaxed up to 6 Å on each side of the interface, and the same atoms of each slab alone, for up to three pairs of endings. The values are those of the pair with the highest work of separation less the cost of its two cuts, which is the potential's less what the bare slabs gain in DFT. Band edges are those of the unstrained bulk crystals in HSE06, plus any spin–orbit shift from r²SCAN in VASP, lined up by the atoms' potentials in each slab's middle, and followed to the interface along any field there.", "check_against_measurements": {"summary": "The barriers were compared with published measurements on 249 pairs, whatever face was measured and with a pair's two barriers related by its measured gap, and were 0.45 eV off for electrons and 0.53 for holes (root mean square), with the largest misses on wide gaps. Their differences between two substrates under one metal beat predicting none, though for electrons only narrowly without the gaps of over 5 eV, but those between two metals on one substrate didn't: they were 0.44 eV off against 0.38, though 70% of those measured at 0.2 eV or more had the right sign. The works were compared with those of 62 pairs, mostly from liquid drops on ceramics or glass and then raised by 28% (the median by which the solid metals' calculated surface energies exceed their liquids' measured surface tensions), and were 0.76 J/m² too high on average, most of all on nitrides, SiC and diamond, and their differences were worse than predicting none (1.04 against 0.54 J/m²). The dipole is unchecked. Where two metals' barriers were calculated to differ by 0.65 eV or more, the measured difference was typically a third of that, so a ranking of metals is the calculation's, and may not hold in real contacts. The 25 electron barriers that were calculated at 0.6 eV or less, with 1.5 eV or more for holes, were 0.5 eV too low on average. About a fifth of the library was added after this comparison: most of its magnets, ordered alloys and semimetals, every crystal of over 24 atoms, and those with Pr, Nd or a noble gas. Eleven electron barriers with those metals, seven of them Cr's, were then 0.77 eV off, or 0.43 without Cr on BN, which was 2.2 eV too low. Three more were stopped unfinished.", "properties": {"electron barrier": {"bar": "missed, with an error in a change of substrate of 0.63 eV, against a bar of 0.40 and 1.31 for predicting no change", "least_change_taken_as_resolved": "0.65 eV"}, "hole barrier": {"bar": "missed, with an error in a change of substrate of 0.80 eV, against a bar of 0.40 and 1.71 for predicting no change", "least_change_taken_as_resolved": "0.8 eV"}}, "failed": {"a barrier's change between two metals on one substrate": "an error of 0.44 eV, against a bar of 0.40 and 0.38 for predicting no change", "work of separation": "an error in a change of 1.04 J/m², against a bar of 0.45 and 0.54 for predicting no change"}}, "warnings": ["Under this face, AlGaAs₂'s ordered cell has planes with unlike shares of Ga and Al, where a random alloy's are alike. So its bare levels and the values belong to this ordering and ending, and needn't be the alloy's.", "AlGaAs₂ is a small ordered cell, which stands for a crystal whose mixed atoms are usually disordered. Its gap and band edges may differ from a random one's by a few tenths of an eV.", "Nothing tests how far the two crystals would react in time, or whether this interface could be grown. Other faces, endings or oxygen contents can give very different values."], "caution": "Some of these results are doubtful; see the notes after them.", "substrate": {"formula": "AlGaAs2", "space_group": "P-4m2", "lattice_lengths_A": [3.996, 3.996, 5.672], "face": "(001)", "cells_in_the_ending": 2, "outer_planes_before_relaxing": "Ga, As₂ at 1.4 Å, Al₂ at 2.8 Å", "on_the_relaxed_bare_face": "each element's outermost atom lies at a depth of 0.0 Å for Ga, 0.1 Å for As and 1.6 Å for Al", "hse06_gap_eV": 1.75, "r2scan_rvv10_gap_without_spin_orbit_coupling_eV": 1.46, "spin_orbit_coupling_included": true, "bare_ionisation_energy_eV": 5.21, "bare_electron_affinity_eV": 3.46}, "film": {"formula": "Y3Ge5", "space_group": "Fdd2", "lattice_lengths_A": [5.744, 17.311, 13.691], "face": "(011)", "cells_in_the_ending": 1, "outer_planes_before_relaxing": "Y₂, Ge₂ at 0.5 Å, Ge₂ at 0.8 Å, Y₂ at 1.8 Å", "on_the_relaxed_bare_face": "each element's outermost atom lies at a depth of 0.0 Å for Y and 0.2 Å for Ge", "note": "The lattice lengths are the unstrained crystal's, and the bare levels the strained film's.", "bare_work_function_eV": 2.96}, "fit": "1 cell of Y₃Ge₅(011) on 4 of AlGaAs₂(001), with [100] along [110], in 63.9 Å² and 112 atoms; the film is strained by +2.4% and −1.6% in the plane and −0.2% along its normal", "values": {"electron_barrier_eV": 1.27, "hole_barrier_eV": 0.48, "work_of_separation_J_per_m2": 1.43, "shortest_distance_across_A": 2.63, "interface_dipole_eV": -1.78}, "standard_errors": {}, "definitions": {"electron_barrier_eV": "The substrate's conduction edge less the Fermi level.", "hole_barrier_eV": "The Fermi level less the substrate's valence edge.", "work_of_separation_J_per_m2": "The energy to part the interface into two relaxed slabs, with the film still strained.", "shortest_distance_across_A": "The shortest distance between an atom of the substrate and one of the film.", "interface_dipole_eV": "How far joining raises the film's levels against the substrate's, from where a common vacuum level puts them."}, "search": ["the learned potential PET-MAD, with D3's dispersion, relaxed 32 placings of 2 pairs of endings, and has a work of separation of 1.40 J/m² for this one", "AlGaAs₂(001) is made neutral by a partly filled outer plane, and ends, before relaxing and in 2 cells of its face, in Ga, As₂ at 1.4 Å, Al₂ at 2.8 Å", "Y₃Ge₅ ends, before relaxing and in one cell of its face, in Y₂, Ge₂ at 0.5 Å, Ge₂ at 0.8 Å, Y₂ at 1.8 Å", "AlGaAs₂'s indices are on its ordered cell's axes, and its (001) is the (100) face of its parent zincblende"], "other_endings": ["in the same DFT with Y₃Ge₅ ending in Ge₂, Y₂ at 0.9 Å, Ge₂ at 1.4 Å, Ge₂ at 1.7 Å, which ranks 0.11 J/m² behind: electron barrier 1.19 eV, hole barrier 0.56 eV, dipole −0.20 eV and work of separation 1.29 J/m², with a bare work function of 4.45 eV for Y₃Ge₅ and Ge–Ga nearest across (its joined cell's furthest atom, of Ge, moved 1.36 Å; less sure, for a rearranged joined cell and a rearranged bare slab)"], "bonding": "shortest distance across 2.63 Å (Ge–Ga, the film's atom first); contacts within 1.17 times their covalent radii and 0.7 Å of both atoms' shortest: Ge–Ga 4.7 per nm² at 2.63–2.69 Å, Y–As 6.3 per nm² at 2.76–3.40 Å, Y–Ga 4.7 per nm² at 3.17–3.27 Å", "structure": {"cell_A": [[3.996, 3.996, 0.0], [-7.992, 7.992, 0.0], [0.0, 0.0, 51.2]], "symbols": "Ga As As Al Al As As Ga Ga As As Al Al As As Ga Ga As As Al Al As As Ga Ga As As Al Al As As Ga Ga As As Al Al As As Ga Ga As As Al Al As As Ga Ga As As Al Al As As Ga Ga As As Al Al As As Ga Ge Ge Y Y Ge Ge Ge Ge Y Y Ge Ge Ge Ge Y Y Ge Ge Y Y Ge Ge Ge Ge Y Y Ge Ge Ge Ge Y Y Ge Ge Y Y Ge Ge Ge Ge Y Y Ge Ge Ge Ge Y Y", "substrate_atoms": 64, "positions_from_the_learned_potential_A": [[4.0, 4.0, 6.87], [0.0, 5.71, 6.92], [-0.0, 2.28, 6.92], [-2.0, 5.99, 8.41], [2.0, 5.99, 8.42], [2.0, 3.99, 9.85], [-2.0, 3.99, 9.85], [0.0, 0.0, 11.27], [0.0, 4.0, 11.27], [0.0, 5.99, 12.69], [0.0, 2.0, 12.69], [-2.0, 5.99, 14.1], [-2.0, 2.0, 14.1], [2.0, 4.0, 15.52], [-2.0, 4.0, 15.52], [0.0, 0.0, 16.94], [0.0, 4.0, 16.94], [0.0, 5.99, 18.36], [0.0, 2.0, 18.36], [-2.0, 5.99, 19.77], [-2.0, 2.0, 19.77], [2.0, 4.0, 21.19], [-2.0, 4.0, 21.19], [0.02, 0.02, 22.62], [-0.01, 4.01, 22.61], [-0.0, 5.98, 24.05], [0.01, 2.03, 24.04], [-2.04, 6.01, 25.43], [2.01, 5.95, 25.46], [2.26, 4.05, 27.05], [-2.15, 3.99, 26.79], [-0.01, 4.11, 27.87], [-0.0, 7.99, 6.87], [-4.0, 9.7, 6.92], [-4.0, 6.28, 6.92], [-6.0, 9.99, 8.41], [-2.0, 9.99, 8.42], [-1.99, 7.99, 9.85], [-6.0, 7.99, 9.85], [-4.0, 4.0, 11.27], [-4.0, 7.99, 11.27], [-4.0, 9.99, 12.69], [-4.0, 5.99, 12.69], [2.0, 2.0, 14.1], [-5.99, 5.99, 14.1], [-2.0, 7.99, 15.52], [-5.99, 7.99, 15.52], [-4.0, 4.0, 16.94], [-4.0, 7.99, 16.94], [-4.0, 9.99, 18.36], [-4.0, 5.99, 18.36], [2.0, 2.0, 19.77], [-5.99, 5.99, 19.77], [-2.0, 7.99, 21.19], [-5.99, 7.99, 21.19], [0.01, 7.97, 22.61], [-4.01, 7.99, 22.6], [-4.0, 10.0, 24.01], [-4.01, 5.98, 24.0], [2.02, 2.11, 25.45], [-1.99, 9.88, 25.41], [-1.91, 7.94, 26.96], [-6.14, 7.97, 26.63], [-4.13, 8.09, 27.96], [-5.86, 7.74, 44.33], [1.15, 6.78, 44.33], [-3.97, 5.56, 43.21], [-0.67, 0.88, 43.22], [-2.45, 8.08, 42.67], [0.82, 3.35, 42.68], [-1.68, 3.7, 42.47], [-2.8, 10.58, 42.48], [-0.27, 6.11, 41.62], [-5.2, 9.16, 41.61], [2.02, 3.97, 40.58], [-3.07, 6.87, 40.57], [-2.87, 4.27, 40.24], [-7.37, 7.77, 40.24], [-0.48, 2.55, 39.78], [-1.65, 9.38, 39.78], [0.86, 5.53, 38.93], [-4.61, 8.03, 38.92], [-4.97, 10.83, 37.94], [-1.94, 5.86, 37.94], [0.64, 1.24, 37.3], [-0.34, 8.25, 37.31], [-2.86, 8.71, 37.11], [0.19, 3.75, 37.12], [-5.36, 7.12, 36.23], [-2.22, 2.26, 36.23], [-3.09, 5.02, 35.24], [3.86, 3.99, 35.23], [-3.97, 9.32, 34.9], [-0.46, 4.85, 34.93], [-1.59, 7.59, 34.46], [1.3, 2.5, 34.45], [-4.22, 6.61, 33.61], [2.21, 5.13, 33.56], [-2.04, 3.95, 32.58], [-3.03, 10.93, 32.58], [-0.38, 6.27, 31.96], [-5.39, 9.33, 31.91], [0.05, 1.81, 31.82], [-0.91, 8.85, 31.84], [1.57, 4.23, 30.79], [-3.34, 7.33, 30.93], [-4.37, 10.09, 29.72], [-1.33, 5.36, 29.81], [-1.07, 2.69, 29.76], [-5.75, 5.94, 29.77], [-6.99, 8.64, 29.18], [0.12, 7.8, 29.12]], "relaxed_positions_A": [[4.0, 4.0, 6.87], [0.0, 5.71, 6.92], [-0.0, 2.28, 6.92], [-2.0, 5.99, 8.41], [2.0, 5.99, 8.42], [2.0, 3.99, 9.85], [-2.0, 3.99, 9.85], [0.0, 0.0, 11.27], [0.0, 4.0, 11.27], [0.0, 5.99, 12.69], [0.0, 2.0, 12.69], [-2.0, 5.99, 14.1], [-2.0, 2.0, 14.1], [2.0, 4.0, 15.52], [-2.0, 4.0, 15.52], [0.0, 0.0, 16.94], [0.0, 4.0, 16.94], [0.0, 5.99, 18.36], [0.0, 2.0, 18.36], [-2.0, 5.99, 19.77], [-2.0, 2.0, 19.77], [2.0, 4.0, 21.19], [-2.0, 4.0, 21.19], [0.02, 0.03, 22.61], [-0.01, 4.01, 22.61], [0.01, 5.99, 24.05], [0.01, 2.03, 24.05], [-2.03, 6.02, 25.42], [2.02, 5.95, 25.48], [2.29, 4.06, 27.08], [-2.14, 4.01, 26.8], [0.01, 4.19, 27.91], [-0.0, 7.99, 6.87], [-4.0, 9.7, 6.92], [-4.0, 6.28, 6.92], [-6.0, 9.99, 8.41], [-2.0, 9.99, 8.42], [-1.99, 7.99, 9.85], [-6.0, 7.99, 9.85], [-4.0, 4.0, 11.27], [-4.0, 7.99, 11.27], [-4.0, 9.99, 12.69], [-4.0, 5.99, 12.69], [2.0, 2.0, 14.1], [-5.99, 5.99, 14.1], [-2.0, 7.99, 15.52], [-5.99, 7.99, 15.52], [-4.0, 4.0, 16.94], [-4.0, 7.99, 16.94], [-4.0, 9.99, 18.36], [-4.0, 5.99, 18.36], [2.0, 2.0, 19.77], [-5.99, 5.99, 19.77], [-2.0, 7.99, 21.19], [-5.99, 7.99, 21.19], [0.01, 7.97, 22.6], [-4.01, 7.99, 22.6], [-4.0, 10.0, 24.0], [-4.0, 5.98, 23.99], [2.03, 2.13, 25.46], [-2.0, 9.89, 25.39], [-1.92, 7.95, 26.95], [-6.12, 7.98, 26.61], [-4.14, 8.05, 27.98], [-5.86, 7.73, 44.35], [1.15, 6.76, 44.35], [-3.96, 5.55, 43.23], [-0.66, 0.86, 43.24], [-2.45, 8.06, 42.69], [0.82, 3.34, 42.7], [-1.68, 3.69, 42.5], [-2.8, 10.57, 42.5], [-0.27, 6.1, 41.64], [-5.2, 9.15, 41.63], [2.03, 3.96, 40.6], [-3.07, 6.86, 40.59], [-2.87, 4.26, 40.26], [-7.36, 7.76, 40.26], [-0.48, 2.54, 39.8], [-1.65, 9.36, 39.8], [0.86, 5.51, 38.95], [-4.61, 8.02, 38.95], [-4.96, 10.82, 37.96], [-1.94, 5.85, 37.96], [0.65, 1.23, 37.32], [-0.34, 8.24, 37.33], [-2.86, 8.7, 37.14], [0.19, 3.74, 37.15], [-5.36, 7.1, 36.26], [-2.22, 2.24, 36.26], [-3.09, 5.01, 35.26], [3.86, 3.98, 35.26], [-3.97, 9.31, 34.92], [-0.46, 4.84, 34.95], [-1.58, 7.58, 34.48], [1.3, 2.48, 34.47], [-4.23, 6.59, 33.64], [2.24, 5.11, 33.57], [-2.04, 3.92, 32.6], [-3.02, 10.92, 32.61], [-0.4, 6.27, 31.98], [-5.41, 9.33, 31.95], [0.05, 1.78, 31.82], [-0.89, 8.82, 31.85], [1.55, 4.22, 30.79], [-3.36, 7.31, 30.96], [-4.39, 10.04, 29.77], [-1.35, 5.36, 29.84], [-1.1, 2.68, 29.76], [-5.78, 5.92, 29.82], [-7.05, 8.6, 29.14], [0.11, 7.8, 29.08]], "largest_force_eV_per_A": 0.024}, "notes_on_the_results": {"known_limit": "Against measurements of liquid metals on crystals with a gap, this method's works of separation did worse than predicting no change. They are those of ideal, clean faces, and can be many times the measured ones, above all on diamond, SiC and nitrides. ", "warnings": ["AlGaAs₂'s bare levels, and so the dipole, are those of its partly filled plane, and may be far from a real surface's. So may the line-up, where the crystals hardly bond.", "Alone, the slab of AlGaAs₂ has rearranged, moving an atom of Ga by 1.2 Å. Its bare levels are that slab's, and the work is measured against it."]}, "run_times": ["structure search with the learned potential PET-MAD and D3 (112 atoms): 216 s on 16 vCPUs (AMD EPYC).", "r²SCAN+rVV10 potentials and edges of a bulk crystal in our DFT code (4 atoms): 7 s on 16 vCPUs (Intel Xeon).", "HSE06 band edges of a bulk crystal in our DFT code (4 atoms): 9 s on 16 vCPUs (AMD EPYC).", "r²SCAN+rVV10 relaxation of a slab in our DFT code, 5 runs (48 to 112 atoms): 63 to 544 s each on 16 vCPUs (Intel Xeon).", "r²SCAN+rVV10 single point of a slab in our DFT code, 5 runs (48 to 112 atoms): 83 to 324 s each on 16 vCPUs (Intel Xeon)."]}